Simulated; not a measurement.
{"property": "nucleation of a metal on a surface: a small cluster", "metal": "Ru", "atoms": 2, "substrate": "Si(110), with one H on each top Si atom", "series": ["Ru clusters on Si(110), with one H on each top Si atom, by the number of atoms", "Clusters of 2 atoms on Si(110), with one H on each top Si atom, by the metal", "Clusters of 2 Ru atoms, by the substrate"], "slab": "The slab was cut from the bulk crystal, with 5 atomic layers and an H-capped back. The lowest layer and its H are held. Its cell has 84 atoms.", "method": "Plane-wave PAW DFT, with a dipole correction, a 2×2 k-mesh shifted off Γ and 0.03 eV of Gaussian smearing, from which the energies are extrapolated to none. r²SCAN+rVV10 (cutoff 510 eV) chose the structures. PBEsol (510 eV) and rev-vdW-DF2 (510 eV) relaxed those again wherever they give a value, with no wider search. All are on r²SCAN+rVV10's lattice. HSE06+D3(BJ) (510 eV) gives single points on r²SCAN+rVV10's structures. In the DFT code each final energy had a search for lower electronic states with collinear spins, which doesn't try every magnetic order. There is no spin–orbit, zero-point or thermal term, and no vibrations were calculated. The free atom is in each method's lowest state, which needn't be the real atom's.", "search": "The learned potentials PET-MAD-S v1.6.0 and PET-OMat-S v1.0.0 (with D3) and a third one relaxed 430 random, grown and altered starts, and any that split or came within 4.3 Å of its periodic image was dropped. r²SCAN+rVV10 at 450 eV on a 1×1 k-mesh shifted off Γ began to relax 8 of their low structures, and went on with 4, of which 1 had the full settings. A potential also chose some of the relaxations' steps, but every structure here ends on DFT's own forces (at most 0.06 eV/Å, or 0.08 in the other relaxed methods).", "definitions": "On the learned potentials most of this metal's clusters break bonds of this surface, so flat and heaped ones aren't compared. The energies are of the lowest structure that was met by relaxing clusters onto the surface, and include any reaction, so the binding against free atoms is only a lower bound. A positive binding is a gain.", "known_errors": "This method missed our own marks against measurements. In r²SCAN+rVV10, dimers' binding on metals had a median error of 47% (0.09 eV; always guessing the measured median gives 34%), too strong in 6 of 14, with the right sign in 10 of 11 changes over 0.1 eV. Lone atoms' binding, nearly all on metals, had a median error of 26% (0.53 eV; always guessing the measured median gives 15%), too strong in 21 of 26, with the right sign in 48 of 62 changes over 0.1 eV. Whether the flat cluster of six is the lower gave the observed wetting in 50 of 59 pairs, and wrongly said 'wets' in 9 and 'does not wet' in 0, while guessing that metals alone are wetted gets 50. No nitride, silica or passivated face was among these. A search of twice the effort from another seed, on 5 random pairs of this sort, ended over 0.1 eV lower for 3 of 10 structures and as much higher for 1 (by at most 0.6 eV, or 4% of that one's binding against free atoms).", "doubts": ["Some of these results are doubtful; see the notes after them."], "energies_eV": {"energy per atom over the bulk metal": {"r²SCAN+rVV10": 1.63, "PBEsol": 1.18, "rev-vdW-DF2": 1.7}, "binding per atom, against free atoms": {"r²SCAN+rVV10": 5.04, "PBEsol": 6.58, "rev-vdW-DF2": 5.46, "HSE06+D3(BJ)": 4.56}}, "structures_in_r²SCAN+rVV10": {"surface_cell_ang": [[11.53, 0.0], [0.0, 10.87]], "lowest": {"shape": "a line", "distances_between_neighbours_ang": [2.8], "each_atom's_nearest_in_the_slab_ang": ["H 1.62, Si 2.39, Si 2.39, Si 2.39, Si 2.42, Si 2.42, Si 2.61, Si 2.67", "H 1.59, H 1.75, Si 2.36, Si 2.37, Si 2.38, Si 2.56, Si 2.65"], "heights_over_the_clean_slab's_highest_atom_but_H_ang": [-0.33, 0.2], "slab_bonds_parted": {"H–Si": 2}, "largest_move_of_a_slab_atom_but_H_ang": 0.48, "atoms'_Hirshfeld_moments_muB": [0.0, 0.0], "moment_of_the_cell_muB": 0.0, "highest_filled_and_lowest_empty_level_on_the_mesh_from_the_vacuum_eV": [-5.09, -4.32], "binding_within_the_cluster_lifted_off_and_frozen_eV": 1.65, "binding_of_that_frozen_cluster_to_the_slab_eV": 8.42, "distance_to_its_periodic_image_ang": 9.2, "atoms_from_its_middle_ang": ["Ru -1.20 0.67 -0.26", "Ru 1.20 -0.67 0.26"], "nearest_slab_atoms_ang": ["H 0.74 -0.48 1.77", "H -1.86 0.00 1.06", "H 2.71 -0.97 1.10", "Si 0.95 1.68 0.16", "Si -0.91 -1.70 -0.04", "Si 3.00 -2.19 -0.06", "Si -1.16 -0.61 -2.28", "Si -2.99 2.05 0.54", "Si -3.00 0.72 -1.88", "Si 0.85 0.53 -1.97", "Si -1.02 3.23 0.18", "Si 0.96 -3.30 0.04", "Si 2.87 -0.80 -1.92", "H -3.34 1.73 1.96"]}}, "states_in_HSE06+D3(BJ)": {"lowest": {"moment_of_the_cell_muB": 0.0, "highest_filled_and_lowest_empty_level_on_the_mesh_from_the_vacuum_eV": [-5.3, -4.1]}, "clean slab": {"band_edges_from_the_vacuum_on_a_2x2_mesh_through_Gamma_eV": [-5.05, -3.4]}}, "lone_adatom": {"in_r²SCAN+rVV10": {"each_atom's_nearest_in_the_slab_ang": ["H 1.58, H 1.62, Si 2.31, Si 2.46, Si 2.49, Si 2.50"], "heights_over_the_clean_slab's_highest_atom_but_H_ang": [-0.02], "slab_bonds_parted": {"H–Si": 2}, "largest_move_of_a_slab_atom_but_H_ang": 0.26, "atoms'_Hirshfeld_moments_muB": [0.0], "moment_of_the_cell_muB": 0.0, "highest_filled_and_lowest_empty_level_on_the_mesh_from_the_vacuum_eV": [-4.95, -3.93]}}, "free_atom's_unpaired_electrons": {"r²SCAN+rVV10": 4.0, "PBEsol": 4.0, "rev-vdW-DF2": 4.0, "HSE06+D3(BJ)": 4.0}, "bulk_metal_cohesive_energy_eV": {"r²SCAN+rVV10": 6.67, "PBEsol": 7.77, "rev-vdW-DF2": 7.16}, "clean_slab_in_r²SCAN+rVV10": {"band_edges_from_the_vacuum_on_a_2x2_mesh_through_Gamma_eV": [-4.82, -3.58]}, "notes_on_the_results": {"doubts": ["Where a surface reacts, a wider search often finds a lower lone adatom, and this one has had none. So no binding of a lone adatom, or against one, is given.", "On the learned potentials, bonds of the slab parted under 100% of the clusters of four that were let down on it. Such structures are many, so a lower one may well have been missed, for the lone adatom too."]}, "run_times": ["relaxations with a learned potential, and not DFT, 3 runs (85 to 86 atoms): 11 to 23 s each on one shared H100.", "search for a cluster's structures on the learned potential PET-MAD-S v1.6.0, 2 runs (85 to 86 atoms): 407 to 1,196 s each on 8 vCPUs (AMD EPYC).", "search for a cluster's structures on the learned potential PET-OMat-S v1.0.0, 2 runs (85 to 86 atoms): 264 to 787 s each on 8 vCPUs (AMD EPYC).", "r²SCAN+rVV10 points of a first look at a cluster, in the DFT code, 10 runs (85 to 86 atoms): 151 to 1,407 s each on 8 vCPUs (AMD EPYC, AMD EPYC 9755, Intel Xeon).", "r²SCAN+rVV10 points of a first look at a cluster (first steps chosen on PET-MAD-S v1.6.0, corrected to them), in the DFT code, 2 runs (85 to 86 atoms): 85 to 855 s each on 8 vCPUs (AMD EPYC, Intel Xeon).", "r²SCAN+rVV10 points of a first look at a cluster (first steps chosen on PET-OMat-S v1.0.0, corrected to them), in the DFT code, 4 runs (85 to 86 atoms): 174 to 227 s each on 8 vCPUs (AMD EPYC, AMD EPYC 9755).", "r²SCAN+rVV10 points that relax a cluster (first steps chosen on PET-OMat-S v1.0.0, corrected to them), in the DFT code, 2 runs (86 atoms): 89 to 181 s each on 8 vCPUs (AMD EPYC 9755, Intel Xeon).", "r²SCAN+rVV10 points that relax a cluster, in the DFT code, 2 runs (85 to 86 atoms): 26 to 55 s each on 8 vCPUs (AMD EPYC, Intel Xeon).", "r²SCAN+rVV10 points that relax a cluster (first steps chosen on PET-MAD-S v1.6.0, corrected to them), in the DFT code, 2 runs (85 to 86 atoms): 115 to 124 s each on 8 vCPUs (AMD EPYC, Intel Xeon).", "r²SCAN+rVV10 points that relax a cluster, with the search for lower states (first steps chosen on PET-OMat-S v1.0.0, corrected to them), in the DFT code (86 atoms): 342 s on 16 vCPUs (AMD EPYC 9755).", "PBEsol points that relax a cluster, with the search for lower states (first steps chosen on PET-OMat-S v1.0.0, corrected to them), in the DFT code (86 atoms): 143 s on 16 vCPUs (AMD EPYC 9755).", "rev-vdW-DF2 points that relax a cluster, with the search for lower states (first steps chosen on PET-OMat-S v1.0.0, corrected to them), in the DFT code (86 atoms): 142 s on 16 vCPUs (Intel Xeon).", "HSE06+D3(BJ) single point of a cluster on its slab, with the search for lower states, in the DFT code (86 atoms): 35 s on one H100.", "r²SCAN+rVV10 single points of a cluster lifted off its slab, with the search for lower states, in the DFT code (2 atoms): 569 s on 8 vCPUs (Intel Xeon).", "r²SCAN+rVV10 relaxation of a clean slab (84 atoms): 176 s on 16 vCPUs (AMD EPYC 9755).", "test of whether clusters break a slab's bonds, on the learned potential PET-MAD-S v1.6.0 (88 atoms): 199 s on 4 vCPUs (Intel Xeon).", "test of whether clusters break a slab's bonds, on the learned potential PET-OMat-S v1.0.0 (88 atoms): 129 s on 4 vCPUs (Intel Xeon).", "drawing of a cluster's random starts, 5 runs (85 to 87 atoms): 4 to 5 s each on 4 vCPUs (AMD EPYC).", "r²SCAN+rVV10 points that relax a cluster, with the search for lower states (first steps chosen on PET-MAD-S v1.6.0, corrected to them), in the DFT code (85 atoms): 170 s on 16 vCPUs (AMD EPYC).", "PBEsol relaxation of a clean slab, 2 runs (84 atoms): 14 to 69 s each on 16 vCPUs (Intel Xeon, Intel Xeon 6975P-C).", "PBEsol points that relax a cluster, with the search for lower states (first steps chosen on PET-MAD-S v1.6.0, corrected to them), in the DFT code (85 atoms): 109 s on 16 vCPUs (Intel Xeon 6975P-C).", "rev-vdW-DF2 relaxation of a clean slab, 2 runs (84 atoms): 18 to 80 s each on 16 vCPUs (AMD EPYC).", "rev-vdW-DF2 points that relax a cluster, with the search for lower states (first steps chosen on PET-MAD-S v1.6.0, corrected to them), in the DFT code (85 atoms): 165 s on 16 vCPUs (Intel Xeon 6975P-C).", "HSE06+D3(BJ) single point of a cluster on its slab, with the search for lower states, in the DFT code (85 atoms): 1,170 s on 32 vCPUs (AMD EPYC 9755).", "r²SCAN+rVV10 single point of a clean slab, with the search for lower states, in the DFT code (84 atoms): 144 s on 16 vCPUs (AMD EPYC 9755).", "r²SCAN+rVV10 states of a free atom in the DFT code (1 atoms): 43 s on 8 vCPUs (AMD EPYC).", "r²SCAN+rVV10 relaxation of a bulk metal in the DFT code (2 atoms): 17 s on 8 vCPUs (AMD EPYC).", "r²SCAN+rVV10 single point of a clean slab, for its band edges, in the DFT code (84 atoms): 19 s on 32 vCPUs (AMD EPYC).", "PBEsol single point of a clean slab, with the search for lower states, in the DFT code (84 atoms): 36 s on 16 vCPUs (AMD EPYC).", "PBEsol states of a free atom in the DFT code (1 atoms): 14 s on 8 vCPUs (AMD EPYC).", "PBEsol relaxation of a bulk metal in the DFT code (2 atoms): 10 s on 8 vCPUs (AMD EPYC).", "rev-vdW-DF2 single point of a clean slab, with the search for lower states, in the DFT code (84 atoms): 111 s on 16 vCPUs (Intel Xeon).", "rev-vdW-DF2 states of a free atom in the DFT code (1 atoms): 30 s on 8 vCPUs (AMD EPYC).", "rev-vdW-DF2 relaxation of a bulk metal in the DFT code (2 atoms): 11 s on 8 vCPUs (AMD EPYC).", "HSE06+D3(BJ) single point of a clean slab, with the search for lower states, in the DFT code (84 atoms): 672 s on 32 vCPUs (AMD EPYC).", "HSE06+D3(BJ) states of a free atom in the DFT code (1 atoms): 48 s on 8 vCPUs (AMD EPYC).", "HSE06+D3(BJ) single point of a clean slab, for its band edges, in the DFT code (84 atoms): 44 s on 32 vCPUs (AMD EPYC 9755)."]}